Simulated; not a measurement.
{"property": "nucleation of a metal on a surface: a small cluster, flat against heaped", "metal": "Co", "atoms": 3, "substrate": "bare monoclinic HfO₂(-111)", "series": ["Co clusters on bare monoclinic HfO₂(-111), by the number of atoms", "Clusters of 3 atoms on bare monoclinic HfO₂(-111), by the metal", "Clusters of 3 Co atoms, by the substrate"], "slab": "The slab was cut from the bulk crystal, with 3 trilayers, of which the lowest is held. Its back is bare and relaxed. Its cell has 108 atoms.", "method": "Plane-wave PAW DFT, with a dipole correction, a 2×2 k-mesh and 0.03 eV of Gaussian smearing, from which the energies are extrapolated to none. r²SCAN+rVV10 (cutoff 570 eV) chose the structures. PBEsol (510 eV) and rev-vdW-DF2 (510 eV) relaxed those again wherever they give a value, with no wider search. All are on r²SCAN+rVV10's lattice. In the DFT code each final energy had a search for lower electronic states with collinear spins, which doesn't try every magnetic order. There is no spin–orbit, zero-point or thermal term, and no vibrations were calculated. The free atom is in each method's lowest state, which needn't be the real atom's.", "search": "The learned potentials PET-MAD-S v1.6.0 and PET-OMat-S v1.0.0 (with D3) and a third one relaxed 370 random, grown and altered starts, and any that split or came within 4.3 Å of its periodic image was dropped. r²SCAN+rVV10 at 450 eV on a 1×1 k-mesh shifted off Γ began to relax 20 of their low structures, and went on with 8, of which 3 had the full settings. A potential also chose some of the relaxations' steps, but every structure here ends on DFT's own forces (at most 0.06 eV/Å, or 0.08 in the other relaxed methods).", "definitions": "A cluster is heaped if an atom sits on top of others, or stands over 1.2 Å above one and clearly further from the slab, so an upright one counts. Any other is called flat, and can be tilted, puckered or even three-dimensional. Either may be a saddle. One under which a bond of the slab has parted counts apart, as reacted. Reactions, alloying and defects weren't searched for. But for their difference, the energies are of the lower of flat and heaped, and a positive binding is a gain.", "known_errors": "This method missed our own marks against measurements. In r²SCAN+rVV10, dimers' binding on metals had a median error of 47% (0.09 eV; always guessing the measured median gives 34%), too strong in 6 of 14, with the right sign in 10 of 11 changes over 0.1 eV. Lone atoms' binding, nearly all on metals, had a median error of 26% (0.53 eV; always guessing the measured median gives 15%), too strong in 21 of 26, with the right sign in 48 of 62 changes over 0.1 eV. Whether the flat cluster of six is the lower gave the observed wetting in 50 of 59 pairs, and wrongly said 'wets' in 9 and 'does not wet' in 0, while guessing that metals alone are wetted gets 50. No nitride, silica or passivated face was among these. A search of twice the effort from another seed, on 25 random pairs of this sort, ended over 0.1 eV lower for 8 of 129 structures and as much higher for 1 (by at most 1.2 eV, or 11% of that one's binding against free atoms). It found 6 forms that the first hadn't, and missed 3. With a denser mesh (and a metal one layer thicker) or a wider sheet, the binding per atom of 12 clusters of four against free atoms moved by at most 0.09 eV (2%). Heaped less flat moved by at most 0.11 eV (10% of its mean size), but for one case whose new search missed the lowest heap, by 2.0 eV.", "doubts": ["Some of these results are doubtful; see the notes after them."], "energies_eV": {"heaped less flat, for the whole cluster (positive if flat is lower)": {"r²SCAN+rVV10": 0.74, "PBEsol": 0.39, "rev-vdW-DF2": 0.37}, "binding per atom, against lone adatoms": {"r²SCAN+rVV10": 0.9, "PBEsol": 1.43, "rev-vdW-DF2": 1.32}, "binding of the last atom, against a lone adatom": {"r²SCAN+rVV10": 1.38, "PBEsol": 2.22, "rev-vdW-DF2": 2.09}, "energy per atom over the bulk metal": {"r²SCAN+rVV10": 1.91, "PBEsol": 2.28, "rev-vdW-DF2": 2.08}, "binding per atom, against free atoms": {"r²SCAN+rVV10": 2.98, "PBEsol": 3.54, "rev-vdW-DF2": 3.09}}, "agreement_on_the_sign": {"heaped less flat, for the whole cluster (positive if flat is lower)": "all 3 methods agree", "binding per atom, against lone adatoms": "all 3 methods agree"}, "changes_of_form": ["Of the heaped structures that r²SCAN+rVV10 followed, 4 became flat. So the one that is given may be barely stable, or a saddle."], "structures_in_r²SCAN+rVV10": {"surface_cell_ang": [[11.87, 0.0], [-4.94, 11.03]], "flat": {"shape": "planar", "raised_atoms": 0, "distances_between_neighbours_ang": [2.27, 2.41, 2.44], "each_atom's_nearest_in_the_slab_ang": ["O 1.98", "O 2.02, O 2.22", "O 2.00"], "heights_over_the_clean_slab's_highest_atom_but_H_ang": [0.95, 0.64, 0.78], "largest_move_of_a_slab_atom_but_H_ang": 0.4, "bader_charge_e": 0.39, "atoms'_Hirshfeld_moments_muB": [1.7, 2.0, 1.7], "moment_of_the_cell_muB": 5.0, "highest_filled_and_lowest_empty_level_on_the_mesh_from_the_vacuum_eV": [-4.16, -3.02], "binding_within_the_cluster_lifted_off_and_frozen_eV": 4.33, "binding_of_that_frozen_cluster_to_the_slab_eV": 4.62, "distance_to_its_periodic_image_ang": 9.5, "atoms_from_its_middle_ang": ["Co 1.36 -0.42 0.16", "Co -0.32 1.28 -0.15", "Co -1.03 -0.86 -0.01"], "nearest_slab_atoms_ang": ["O 2.47 -1.29 -1.22", "O -1.49 -1.38 -1.89", "O -0.55 3.19 -0.76", "O -0.72 1.02 -2.32", "Hf 0.48 -0.78 -2.17", "Hf 0.65 2.60 -2.35", "Hf -2.70 0.41 -1.93", "O -1.19 -3.81 -0.78", "Hf 3.56 0.70 -1.65", "O -3.87 -1.19 -1.22", "O 2.45 2.61 -1.29", "Hf -2.77 -3.06 -1.73", "O 1.76 0.74 -2.94", "O -3.26 2.48 -1.33"]}, "heaped": {"shape": "planar", "raised_atoms": 1, "distances_between_neighbours_ang": [2.2, 2.23, 2.55], "each_atom's_nearest_in_the_slab_ang": ["O 3.75", "O 1.87", "O 2.03, O 2.08"], "heights_over_the_clean_slab's_highest_atom_but_H_ang": [2.56, 0.97, 0.59], "largest_move_of_a_slab_atom_but_H_ang": 0.29, "bader_charge_e": 0.29, "atoms'_Hirshfeld_moments_muB": [2.0, 1.6, 1.7], "moment_of_the_cell_muB": 5.0, "highest_filled_and_lowest_empty_level_on_the_mesh_from_the_vacuum_eV": [-4.08, -2.75], "binding_within_the_cluster_lifted_off_and_frozen_eV": 4.3, "binding_of_that_frozen_cluster_to_the_slab_eV": 3.91, "distance_to_its_periodic_image_ang": 9.8, "atoms_from_its_middle_ang": ["Co -0.03 0.20 1.19", "Co 0.95 -0.94 -0.41", "Co -0.92 0.75 -0.78"], "nearest_slab_atoms_ang": ["O 1.75 -1.90 -1.80", "O -1.21 2.68 -1.36", "O -1.40 0.47 -2.79", "Hf -0.22 -1.34 -2.73", "Hf -0.01 2.06 -2.92", "Hf 2.91 0.18 -2.22", "Hf -3.38 -0.17 -2.54", "O 1.80 2.07 -1.87", "O 1.07 0.17 -3.50", "O -2.14 -1.90 -2.40"]}}, "lone_adatom": {"binding_against_the_free_atom_eV": {"r²SCAN+rVV10": 2.08, "PBEsol": 2.11, "rev-vdW-DF2": 1.78}, "in_r²SCAN+rVV10": {"each_atom's_nearest_in_the_slab_ang": ["O 1.92"], "heights_over_the_clean_slab's_highest_atom_but_H_ang": [0.78], "largest_move_of_a_slab_atom_but_H_ang": 0.2, "bader_charge_e": 0.18, "atoms'_Hirshfeld_moments_muB": [2.7], "moment_of_the_cell_muB": 3.0, "highest_filled_and_lowest_empty_level_on_the_mesh_from_the_vacuum_eV": [-4.53, -2.75]}}, "free_atom's_unpaired_electrons": {"r²SCAN+rVV10": 3.0, "PBEsol": 3.0, "rev-vdW-DF2": 3.0, "HSE06+D3(BJ)": 3.0}, "bulk_metal_cohesive_energy_eV": {"r²SCAN+rVV10": 4.89, "PBEsol": 5.82, "rev-vdW-DF2": 5.17}, "fcc_Co_over_the_hcp_that_is_the_reference_eV": {"r²SCAN+rVV10": -0.04, "PBEsol": 0.02, "rev-vdW-DF2": 0.02}, "clean_slab_in_r²SCAN+rVV10": {"band_edges_from_the_vacuum_on_a_2x2_mesh_through_Gamma_eV": [-6.84, -2.35]}, "other_runs": "Those of the lone adatom, the clean slab and the other references are in this pair's record of two atoms, and each smaller cluster's in its own.", "notes_on_the_results": {"doubts": ["With 1 Co a reacted structure lies lower in r²SCAN+rVV10, so the intact ones that the energies use are only metastable."]}, "run_times": ["relaxations with a learned potential, and not DFT, 4 runs (111 atoms): 1 to 16 s each on one shared H100.", "search for a cluster's structures on the learned potential PET-MAD-S v1.6.0 (111 atoms): 915 s on 8 vCPUs (AMD EPYC).", "search for a cluster's structures on the learned potential PET-OMat-S v1.0.0 (111 atoms): 333 s on 8 vCPUs (Intel Xeon).", "r²SCAN+rVV10 points of a first look at a cluster, in the DFT code, 11 runs (111 atoms): 231 to 522 s each on 8 vCPUs (AMD EPYC).", "r²SCAN+rVV10 points of a first look at a cluster (first steps chosen on PET-MAD-S v1.6.0, corrected to them), in the DFT code, 3 runs (111 atoms): 309 to 542 s each on 8 vCPUs (AMD EPYC).", "r²SCAN+rVV10 points of a first look at a cluster (first steps chosen on PET-OMat-S v1.0.0, corrected to them), in the DFT code, 6 runs (111 atoms): 356 to 700 s each on 8 vCPUs (AMD EPYC).", "r²SCAN+rVV10 points that relax a cluster, in the DFT code, 2 runs (111 atoms): 459 to 511 s each on 8 vCPUs (AMD EPYC).", "r²SCAN+rVV10 points that relax a cluster (first steps chosen on PET-OMat-S v1.0.0, corrected to them), in the DFT code, 4 runs (111 atoms): 506 to 3,281 s each on 8 vCPUs (AMD EPYC).", "r²SCAN+rVV10 points that relax a cluster (first steps chosen on PET-MAD-S v1.6.0, corrected to them), in the DFT code, 2 runs (111 atoms): 816 to 2,177 s each on 8 vCPUs (AMD EPYC).", "r²SCAN+rVV10 points that relax a cluster, with the search for lower states, in the DFT code, 2 runs (111 atoms): 2,024 to 2,734 s each on 16 vCPUs (AMD EPYC).", "r²SCAN+rVV10 points that relax a cluster, with the search for lower states (first steps chosen on PET-OMat-S v1.0.0, corrected to them), in the DFT code (111 atoms): 2,796 s on 16 vCPUs (AMD EPYC).", "PBEsol points that relax a cluster, with the search for lower states, in the DFT code, 2 runs (111 atoms): 1,293 to 1,786 s each on 16 vCPUs (AMD EPYC).", "rev-vdW-DF2 points that relax a cluster, with the search for lower states, in the DFT code, 2 runs (111 atoms): 1,820 to 2,353 s each on 16 vCPUs (AMD EPYC).", "r²SCAN+rVV10 single points of a cluster lifted off its slab, with the search for lower states, in the DFT code, 2 runs (3 atoms): 614 to 746 s each on 8 vCPUs (AMD EPYC)."]}